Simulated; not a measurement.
{"formula": "Fr2RbInF6", "space_group": "Fm-3m", "property": "electric field gradients and quadrupole couplings", "method": {"name": "r²SCAN", "program": "dft", "known_error": "In our tests on 74 crystals, 83 quadrupole couplings of various elements lay typically 10% from the measured ones, and within 25% four times in five, though small ones can be far off."}, "notes": ["The gradients are for atoms at rest. Vzz is the tensor's principal value of largest size.", "Spin–orbit coupling is left out, which can move the gradients at and beside In. In our tests it moved some heavy elements' by next to nothing, and Bi's in Bi₂Se₃ by over half.", "The remaining notes are on the crystal's structure and ground state.", "Nearly all the compounds of Fr from which the hull is built are copies of like elements' compounds, so a missing competing phase is likelier than usual.", "The gap of a halide in r²SCAN is typically 25 to 35% too narrow, by our tests."], "values": {"sites": {"Fr": {"Vzz_1e21_V_per_m2": 0.0}, "Rb": {"Vzz_1e21_V_per_m2": 0.0}, "In": {"Vzz_1e21_V_per_m2": 0.0}, "F": {"Vzz_1e21_V_per_m2": 6.34, "asymmetry": 0.0, "Vzz_axis": "along ⟨100⟩ (towards a neighbouring In)"}}}, "structure": {"cell": {"a": 9.529}, "sites": [["Fr", "8c", 0.25, 0.25, 0.25], ["Rb", "4a", 0, 0, 0], ["In", "4b", 0.5, 0.5, 0.5], ["F", "24e", 0.2815, 0, 0]], "relaxed_in": "r²SCAN", "starting_structure": "a guess, made by putting other elements into another crystal's structure, with its cell estimated from like compounds, by learned potentials and a fit to DFT's volumes"}, "ground_state": {"method": "r²SCAN", "program": "dft", "energy_above_hull_meV_per_atom": 0, "magnetic_order": "none"}, "notes_on_the_results": {"notes": ["Among the atoms of F, Vzz lies along 3 different directions.", "By Löwdin's projections, F's p orbital along the axis of Vzz holds 1.84 electrons, and the two across it 1.95 each on average. These counts move charge from anions to cations, so they compare only between sites with like neighbours, and to about 0.03 electron. In our tests an imbalance of under 0.2 electron followed the gradient poorly."]}, "run_times": {"this_property": ["r²SCAN single point with electric field gradients (10 atoms, 6×6×6 k-mesh): 16 s on 4 vCPUs (Intel Xeon).", "r²SCAN single point (10 atoms, 6×6×6 k-mesh): 22 s on 4 vCPUs (Intel Xeon).", "Together these used 2.5 vCPU-minutes."]}}